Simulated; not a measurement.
{"formula": "Pt3AgZn6", "space_group": "P2_1/m", "property": "plasma frequency and Fermi velocity", "method": {"name": "r²SCAN", "program": "The DFT code and BoltzTraP2 26.3.1", "known_error": "In our tests on 28 metals, its plasma frequencies missed the measured ones by 13% in the median and were mostly too high, most of all in the magnets Fe and FeSn, at 1.7 and 2.6 times the measured."}, "notes": ["BoltzTraP2 interpolated the bands from 4005 irreducible k-points. The sums over the Fermi surface are at 300 K, without spin–orbit coupling. The plasma frequency is Drude's, unscreened. All electrons are taken to have one mean free path λ, which isn't calculated. Correlations that make electrons heavier are left out."], "values": {"plasma_frequency_eV": 5.8, "rms_fermi_velocity_1e5_m_per_s": 8.08, "resistivity_times_mean_free_path_1e-16_ohm_m2": 12.5, "lowest_plasma_frequency_eV": 4.38, "highest_plasma_frequency_eV": 7.38, "resistivity_times_mean_free_path_along_best_axis_1e-16_ohm_m2": 8.11, "resistivity_times_mean_free_path_along_worst_axis_1e-16_ohm_m2": 19.7}, "structure": {"cell": {"a": 7.292, "b": 4.456, "c": 9.491, "beta": 110.66}, "sites": [["Pt", "2e", 0.0806, 0.25, 0.2186], ["Pt", "2e", 0.3079, 0.25, 0.028], ["Pt", "2e", 0.6776, 0.25, 0.6309], ["Ag", "2e", 0.8857, 0.25, 0.4276], ["Zn", "2e", 0.0837, 0.25, 0.734], ["Zn", "2e", 0.2927, 0.25, 0.5187], ["Zn", "2e", 0.4842, 0.25, 0.3264], ["Zn", "2e", 0.4929, 0.25, 0.8292], ["Zn", "2e", 0.6958, 0.25, 0.1268], ["Zn", "2e", 0.8936, 0.25, 0.9273]], "relaxed_in": "r²SCAN", "starting_structure": "a guess, made by putting other elements into a known structure and scaling its cell"}, "ground_state": {"method": "r²SCAN", "program": "dft", "energy_above_hull_meV_per_atom": 67, "magnetic_order": "none"}, "notes_on_the_results": {"notes": ["The plasma frequency is 7.38 eV along b, 5.23 at 7° from [101] and 4.38 at 9° from [10−1], with a root mean square of 5.80. On their own k-mesh, these sums have 0.28 states per eV and atom at the Fermi level.", "The resistivity times λ is 8.11 × 10⁻¹⁶ Ω m² along b, 15.2 at 6° from [101] and 19.7 at 10° from [10−1], with a harmonic mean of 12.5."]}, "run_times": {"this_property": ["r²SCAN single point with band energies, 14 runs (20 atoms, 144 k-points): from 22 s (bands at 80 k-points) to 98 s (bands at 801 k-points) on 16 vCPUs, summing to 15 min.", "BoltzTraP2, band interpolation and Boltzmann transport, 4 runs (20 atoms, 12 bands): from 6 s (80 irreducible k-points) to 14 s (1,492 irreducible k-points) on 4 vCPUs (AMD EPYC), summing to 38 s.", "BoltzTraP2, band interpolation and Boltzmann transport (20 atoms, 12 bands, 4,005 irreducible k-points): 39 s on 32 vCPUs (AMD EPYC).", "Together these used 4.3 vCPU-hours."]}}